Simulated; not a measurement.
{"film": "amorphous In–Mg–Zn oxide (In:Mg:Zn = 3:1:2)", "defect": "an oxygen vacancy", "series": "Oxygen vacancies in amorphous In–Mg–Zn oxide (In:Mg:Zn = 3:1:2), from site to site", "method": "Plane-wave PAW DFT in our DFT code, at the one k-point (¼, ¼, ¼) and at the film's own fixed lattice. r²SCAN found the structures, with the middle of a smooth cutoff at 330 eV in the searches and then at 540 eV. HSE06, DD-PBE0 and HISS are single points at those structures, at 510 eV. DD-PBE0 has 1/ε∞ = 0.265 of exact exchange, by the film's calculated ε∞, and HISS is a double range-separated hybrid. An even number of electrons was relaxed without spin, and then tested for a lower magnetic state in r²SCAN, but in the hybrids only at saddles with a narrow gap. \"HSE06, relaxed\" is no single point, but has each structure converged again in HSE06. At each charge DFT relaxed starting structures about the site, and for a full shell that stayed there a learned potential proposed more. The lowest form at the site was taken, which needn't be the lowest in the cell. Where hops were searched, it then settled, step by step, into any lower minimum that it reaches with its electrons kept, either over less than 0.2 eV or, if that minimum is no hop away, by a way no higher than its lowest hop. Values are for the settled form unless they say otherwise. A vacancy lies at that O site of the perfect film which is left over when all O are matched to those by the least movement, so it can move while trapped electrons stay on some of the same metals. An ionised one often settles at another site, and its main level then includes that move. Annealing, which wasn't done, would let an ionised one find lower sites and the glass close up further about it, and so raise its levels. Where no other start held two electrons, some moved metals or an O by 1 to 3 Å to make room for them, and how fast such a form arises is unknown. A hop moves an O or H by over 1.5 Å to another site, or changes what an H is bonded to. It keeps any trapped electrons at every minimum and saddle on its way, and in r²SCAN has a barrier back of at least 0.15 eV. Its barrier is r²SCAN's highest saddle over the start, with no zero-point energy or correction for images. Where it has several, those within 0.1 eV of that one were tested too, and some lower ones, as where its prefactor is large. Its rate adds the waiting time over any of them that lengthens the wait by a quarter or more in some method. An untested one may still be the slowest. A rate is along that one way, and counts no time in any minimum but the start. A hop's end may fall further. A single hop may be undone, so these aren't the activation energies of diffusion. Climbing-image nudged elastic bands (NEBs) ran towards the likeliest neighbouring minima. A saddle was sought at each hump, and any that converged was relaxed down both sides, until saddles, or NEBs with no hump, joined the two ends, or a few rounds had run. The lowest hops found are given, with each sort of end in turn. Rates are from harmonic transition-state theory with quantum modes and no thermal expansion, times Skodje and Truhlar's tunnelling factor for a parabolic barrier. A prefactor is one saddle's rate divided by exp(−barrier/kT), so it includes the zero-point energy, which the barrier leaves out. Every method's rate has r²SCAN's prefactor, in which any other mode within 15 cm⁻¹ of zero counts as 15. The modes are the whole cell's, at the lower cutoff. Structures and charges are r²SCAN's. A metal counts as bonded to O and to H within 2.65 and 2.45 Å for In, 2.65 and 2.45 Å for Mg and 2.5 and 2.25 Å for Zn. A bond to O is broken or made if it passes that by 0.15 Å on both sides. Coordinates are in Å from the O, the vacant site, the H or the middle of two H.", "film's_making": "The film is modelled by 6 cubic and periodic cells of 162 atoms, with no surface and no hydrogen of their own. They're fully oxidised (In at +3, Mg at +2, Zn at +2), so no cation dopes them, and they have no carriers. A learned potential cooled each from a melt, at 30 K/ps from 1,900 to 700 K, at no pressure. Its cations began mixed at random, and cells so small can't show whether they would separate. 1 more of this film's cells was dropped for beginning to crystallise. r²SCAN relaxed the cells to zero pressure, though a cube keeps a shear stress, mostly of 1 to 2 GPa, and aged them: it put a vacancy (neutral, and +2) or a proton at each O, or a hydride beside each metal atom, relaxed, undid that and relaxed again, and kept forms that were over 0.04 eV lower with no O–O or metal–metal bond. A wider search can still find lower ones. A sputtered or ALD film isn't made so, and its structure may differ.", "known_errors": "A random sample of defects was repeated, across some tens of amorphous oxides of In or Sn with various other cations. At the same structures, 55 r²SCAN barriers differed in VASP by 0.04 eV (root mean square; 5% of their mean). Against the RPA at the same structures, 227 barriers differed by 14% of their mean in r²SCAN, 8% in HSE06, 7% in DD-PBE0 and 18% in HISS (root mean squares). On average r²SCAN's were 7% lower, and HISS's 7% higher. The following tests are of the same methods in amorphous In–Ga–Zn oxides, and not in this film. At 34 sites r²SCAN's search was repeated with twice the effort and another seed. Of their 50 lowest barriers, 37 stayed within 0.05 eV. The rest moved by a median of 24%, and three several-fold, mostly as the defect began in another form. At the full cutoff and with opposite finite differences, 12 hops' r²SCAN prefactors moved by 0.08 of a decade (root mean square; 20%), but the harmonic approximation itself wasn't tested. Converged again in cells eight times as large, in r²SCAN at the lower cutoff, 61 barriers moved by 0.10 eV (root mean square; 12% of their mean), and most where the defect rearranges the film widely. Nine more had saddles whose filled level lay over r²SCAN's conduction edge or within 0.3 eV of it, and at least four of those ionised. Even with their electrons kept at the defect, the nine fell by 25% on average (17% in HSE06 at those structures), and two by over 75%. ", "lab_check": "Nothing that this method gives for defects in this film has been checked against measurements. Against six measured amorphous oxides with Sn or Mg, HSE06's gaps were on average 31% too narrow, and HISS's and DD-PBE0's 12 and 15% off (root mean squares). What follows is of the same method in oxides of In, Ga and Zn alone. We found no measured barrier or rate that is known to be this defect's, so these values are unchecked. Models of films' anneals and transistors' drift that were built on like calculations have missed their tests against measurements.", "cell": {"atoms": "In36 Mg12 Zn24 O90", "side_Å": 12.83, "film's_density_g/cm³": 5.93}, "site": "cell 6, site 120 (In3Zn), an O that was chosen at random, apart from its cell's others", "charges": [{"charge": "+2", "start": {"vacant_O_site_in_the_perfect_film,_which_isn't_the_chosen_one": {"its_metals_(and_how_many_O_each_has)": "Zn at 1.97 Å (4 O), In at 2.11 Å (5 O), In at 2.18 Å (6 O), In at 2.62 Å (6 O)", "Bader_charge_e": -1.29, "electron's_potential_energy_over_the_mean_at_O_eV": 0.11}}, "search": "24 relaxations at neighbouring places, 45 NEBs and 47 saddles", "hops": [{"hop": "the vacancy moves", "saddles_on_the_way": 1, "film's_change": {"furthest_move": "O by 1.73 Å", "move_over_0.5_Å": "5 O, 2 In, 1 Zn and 1 Mg", "bonds_broken": "3 In–O, 1 Mg–O and 1 Zn–O", "bonds_made": "2 In–O, 1 Mg–O and 1 Zn–O"}, "saddle": {"its_unstable_mode_moves_most": "O", "moving_O's_metals": "Zn at 1.93 Å (4 O), In at 2.04 Å (4 O), In at 2.24 Å (5 O)", "atoms_within_3.5_Å_of_the_moving_O_xyz": "O 0.00 0.00 0.00; Zn -0.61 1.52 1.02; In -0.90 0.26 -1.81; In 2.10 -0.24 0.75; O 1.24 1.27 2.00; O 2.25 -1.78 -0.64; In -2.00 -2.05 0.98; O -0.73 -1.62 -2.57; O -0.30 -3.12 0.26; O -0.05 2.02 -2.61; O 0.00 3.33 0.35; In 0.75 -2.87 -1.63; O -2.85 -1.60 -0.97; O -2.65 1.30 -1.71; O -2.14 1.77 2.05; O 2.00 -1.33 2.52", "imaginary_wavenumber_cm⁻¹": 63}, "end": {"metals_about_the_emptied_site": "In3Zn"}, "end_over_the_start_eV": {"r²SCAN": 0.37, "HSE06": 0.25, "DD-PBE0": 0.23, "HISS": 0.12, "HSE06, relaxed": 0.24}, "barrier_eV": {"r²SCAN": 0.54, "HSE06": 0.44, "DD-PBE0": 0.42, "HISS": 0.31, "HSE06, relaxed": 0.42}, "barrier's_range_across_methods": {"eV": 0.23, "percent_of_their_mean": 54}, "zero-point_change_eV": 0.06, "rates": {"100 °C": {"prefactor_THz": 0.8, "log10_of_the_rate_per_second": {"r²SCAN": 4.6, "HSE06": 6.0, "DD-PBE0": 6.2, "HISS": 7.8, "HSE06, relaxed": 6.2}, "range_in_decades": 3.1}, "250 °C": {"prefactor_THz": 1.1, "log10_of_the_rate_per_second": {"r²SCAN": 6.9, "HSE06": 7.8, "DD-PBE0": 8.0, "HISS": 9.1, "HSE06, relaxed": 8.0}, "range_in_decades": 2.2}, "400 °C": {"prefactor_THz": 1.2, "log10_of_the_rate_per_second": {"r²SCAN": 8.1, "HSE06": 8.8, "DD-PBE0": 8.9, "HISS": 9.8, "HSE06, relaxed": 8.9}, "range_in_decades": 1.7}}}, {"hop": "the vacancy moves", "saddles_on_the_way": 3, "film's_change": {"furthest_move": "O by 2.43 Å", "move_over_0.5_Å": "10 O, 2 Zn, 6 In and 1 Mg", "bonds_broken": "9 In–O, 3 Mg–O and 2 Zn–O", "bonds_made": "7 In–O, 2 Mg–O and 2 Zn–O"}, "saddle": {"its_unstable_mode_moves_most": "O", "moving_O's_metals": "Zn at 1.88 Å (3 O), Zn at 2.18 Å (4 O), In at 2.31 Å (5 O), In at 2.55 Å (5 O)", "atoms_within_3.5_Å_of_the_moving_O_xyz": "O 0.00 0.00 0.00; Zn 0.04 -1.78 -0.61; Zn 0.94 1.43 -1.34; In 1.09 1.05 1.75; In -1.10 -1.14 2.00; O 1.05 -0.92 2.39; O -0.55 2.30 1.62; In -2.00 2.10 0.05; O -0.85 2.07 -1.87; O 1.97 2.20 0.23; O -1.12 -2.75 0.63; O 0.80 -2.66 -2.05", "imaginary_wavenumber_cm⁻¹": 87}, "end": {"metals_about_the_emptied_site": "In2Zn2"}, "end_over_the_start_eV": {"r²SCAN": 0.85, "HSE06": 0.76, "DD-PBE0": 0.76, "HISS": 0.74, "HSE06, relaxed": 0.74}, "barrier_eV": {"r²SCAN": 1.22, "HSE06": 1.21, "DD-PBE0": 1.22, "HISS": 1.25, "HSE06, relaxed": 1.22}, "barrier's_range_across_methods": {"eV": 0.04, "percent_of_their_mean": 3}, "zero-point_change_eV": 0.01, "rates": {"100 °C": {"prefactor_THz": 1.4, "log10_of_the_rate_per_second": {"r²SCAN": -4.3, "HSE06": -4.3, "DD-PBE0": -4.3, "HISS": -4.8, "HSE06, relaxed": -4.3}, "range_in_decades": 0.5}, "250 °C": {"prefactor_THz": 1.5, "log10_of_the_rate_per_second": {"r²SCAN": 0.5, "HSE06": 0.5, "DD-PBE0": 0.4, "HISS": 0.1, "HSE06, relaxed": 0.5}, "range_in_decades": 0.4}, "400 °C": {"prefactor_THz": 1.6, "log10_of_the_rate_per_second": {"r²SCAN": 3.1, "HSE06": 3.1, "DD-PBE0": 3.1, "HISS": 2.8, "HSE06, relaxed": 3.1}, "range_in_decades": 0.3}}}, {"hop": "the vacancy moves", "saddles_on_the_way": 2, "at_the_highest": "a rearrangement on the way", "film's_change": {"furthest_move": "O by 3.33 Å", "move_over_0.5_Å": "6 O, 2 In, 1 Zn and 1 Mg", "bonds_broken": "4 In–O, 1 Mg–O and 3 Zn–O", "bonds_made": "2 In–O, 1 Mg–O and 2 Zn–O"}, "saddle": {"its_unstable_mode_moves_most": "O", "moving_O's_metals": "In at 1.99 Å (5 O), In at 2.14 Å (5 O), Zn at 2.40 Å (5 O)", "atoms_within_3.5_Å_of_the_moving_O_xyz": "O 0.00 0.00 0.00; In 0.44 -1.85 -0.58; In -1.40 1.62 0.05; Zn 1.65 1.66 -0.56; O 0.36 2.50 0.64; O -0.62 -1.62 -2.43; O 1.43 -2.43 1.45; O -2.41 0.92 1.87; O -2.78 0.87 -1.43; Mg 1.14 1.97 2.34; In -2.13 -1.16 2.22; In -1.61 0.12 -3.05", "imaginary_wavenumber_cm⁻¹": 150}, "end": {"metals_about_the_emptied_site": "In3"}, "end_over_the_start_eV": {"r²SCAN": 0.62, "HSE06": 0.62, "DD-PBE0": 0.62, "HISS": 0.6, "HSE06, relaxed": 0.62}, "barrier_eV": {"r²SCAN": 1.22, "HSE06": 1.22, "DD-PBE0": 1.23, "HISS": 1.34, "HSE06, relaxed": 1.18}, "barrier's_range_across_methods": {"eV": 0.16, "percent_of_their_mean": 13}, "zero-point_change_eV": -0.01, "rates": {"100 °C": {"prefactor_THz": 4.7, "log10_of_the_rate_per_second": {"r²SCAN": -3.8, "HSE06": -3.9, "DD-PBE0": -4.0, "HISS": -5.4, "HSE06, relaxed": -3.2}, "range_in_decades": 2.2}, "250 °C": {"prefactor_THz": 4.6, "log10_of_the_rate_per_second": {"r²SCAN": 0.9, "HSE06": 0.9, "DD-PBE0": 0.8, "HISS": -0.2, "HSE06, relaxed": 1.3}, "range_in_decades": 1.6}, "400 °C": {"prefactor_THz": 4.5, "log10_of_the_rate_per_second": {"r²SCAN": 3.5, "HSE06": 3.5, "DD-PBE0": 3.4, "HISS": 2.6, "HSE06, relaxed": 3.8}, "range_in_decades": 1.2}}}]}, {"charge": "0", "start": {"vacant_O_site_in_the_perfect_film": {"its_metals_(and_how_many_O_each_has)": "Zn at 2.00 Å (4 O), In at 2.15 Å (6 O), In at 2.20 Å (6 O), In at 2.22 Å (5 O)", "Bader_charge_e": -1.29, "electron's_potential_energy_over_the_mean_at_O_eV": -0.38}, "trapped_electrons": {"of_the_highest_filled_level": "In with 4 O has 21% (and gains 0.73 e), Zn with 3 O has 10% (and gains 0.24 e)", "closest_of_those_metals": "In–Zn at 2.84 Å, against 3.34 in the perfect film"}}, "search": "13 relaxations at neighbouring places, 16 NEBs and 13 saddles", "ionising": "It can give electrons to the conduction band. In r²SCAN the lowest such way found has its top 0.16 eV over the start. That is only an upper bound, and has no rate, since the band lies well over its true edge at this k-point.", "hops": "None with a converged saddle and its electrons trapped all the way was found within about 3.5 eV, which doesn't show that there is none.", "notes": ["The search went on past any minimum in which its electrons stayed on the same two metals, or in the same lone pair of a Sn, Sb or Ge, and counted that as its own site."]}], "note_on_the_runs": "A run of rough relaxations has up to four, with the time of all and the steps of the longest.", "run_times": ["rough r²SCAN relaxations of a search, in our DFT code, 14 runs (161 atoms): 139 to 952 s each on 4 vCPUs (AMD EPYC, AMD EPYC 9755, Intel Xeon).", "rough r²SCAN bands, with their saddles and descents, in our DFT code, 61 runs (161 atoms): 230 to 6,139 s each on 4 vCPUs (AMD EPYC, AMD EPYC 9755, Intel Xeon).", "r²SCAN saddle search and single point, in our DFT code, 3 runs (161 atoms): 279 to 459 s each on 8 vCPUs (AMD EPYC, Intel Xeon).", "single points in HSE06, DD-PBE0, HISS, with the search for lower states, in our DFT code, 6 runs (161 atoms): 39 to 61 s each on one H100.", "HSE06 saddle search and single point, in our DFT code, 3 runs (161 atoms): 29 to 55 s each on one H100.", "r²SCAN relaxation and single point, in our DFT code, 4 runs (161 atoms): 147 to 552 s each on 8 vCPUs (AMD EPYC, Intel Xeon).", "HSE06 relaxation and single point, in our DFT code, 3 runs (161 atoms): 22 to 26 s each on one H100.", "the whole cell's rough r²SCAN force constants, by finite differences, in our DFT code, 5 runs (161 atoms): 185 to 274 s each on one H100.", "single points in r²SCAN, HSE06, DD-PBE0, HISS, with the search for lower states, in our DFT code, 2 runs (161 atoms): 45 to 67 s each on one H100."]}